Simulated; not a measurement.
{"material": "Fm-3m SrSe(100) on R-3c Ga₂O₃(10-11)", "family": "junctions of semiconductors and insulators", "design": {"substrate": "Ga2O3 R-3c", "film": "SrSe", "fit": 1}, "method": "One abrupt interface between two stoichiometric slabs in vacuum, at 0 K, with the film strained to the substrate. Indices are on the axes of each space group's standard setting. Each crystal was relaxed beforehand in r²SCAN+rVV10 in VASP. The learned potential PET-MAD ranked its faces and endings, and with D3 chose the arrangement, and but for magnetic metals and some other magnets set the film's thinning and inner displacements and each slab's far face, which DFT holds as they are. r²SCAN+rVV10 in our DFT code (PAW, 480 eV, dipole correction) relaxed up to 6 Å on each side of the interface, and the same atoms of each slab alone, for up to three pairs of endings. The values are those of the pair with the highest work of separation less the cost of its two cuts, which is the potential's less what the bare slabs gain in DFT. Band edges are those of the unstrained bulk crystals in HSE06, plus any spin–orbit shift from r²SCAN in VASP, lined up by the atoms' potentials in each slab's middle, and followed to the interface along any field there.", "check_against_measurements": {"summary": "The valence offsets were compared with published measurements on 103 pairs, whatever face was measured, and the conduction offsets on 40, many of them derived from measured gaps. They were 0.91 and 0.93 eV off (root mean square). Half of the valence offsets were within 0.38 eV, but 19 missed by over 1 eV, and the worst by 3.9 eV. Sorted afterwards, those with a face that is said to be made neutral by a partly filled plane, or with a warning of a field, did no better than predicting no change, and those with a gap of over 6 eV were about 1.2 eV off. The work and the dipole are unchecked. About a fifth of the library was added after this comparison: most of its magnets, ordered alloys and semimetals, every crystal of over 24 atoms, and those with Pr, Nd or a noble gas.", "properties": {"valence offset": {"bar": "missed, with a mean error in a change of 0.92 eV, against a bar of 0.35 and 1.76 for predicting no change", "least_change_taken_as_resolved": "0.95 eV"}, "conduction offset": {"bar": "missed, with a mean error in a change of 0.70 eV, against a bar of 0.35 and 1.42 for predicting no change", "least_change_taken_as_resolved": "0.95 eV"}}}, "known_limit": "Our DFT code often warns that a k-mesh, which is shifted off Γ, lacks the crystal's symmetry. For 107 bulk crystals with that warning, the HSE06 gaps were within 0.1 eV of VASP's. Its effect on the slabs is untested.", "warnings": ["Nothing tests how far the two crystals would react in time, or whether this interface could be grown. Other faces, endings or oxygen contents can give very different values."], "substrate": {"formula": "Ga2O3", "space_group": "R-3c", "lattice_lengths_A": [4.985, 4.985, 13.421], "face": "(10-11)", "cells_in_the_ending": 1, "outer_planes_before_relaxing": "O, Ga at 0.4 Å, O at 0.8 Å, Ga at 1.2 Å", "on_the_relaxed_bare_face": "each element's outermost atom lies at a depth of 0.0 Å for O and 0.7 Å for Ga", "hse06_gap_eV": 4.63, "r2scan_rvv10_gap_without_spin_orbit_coupling_eV": 3.53, "spin_orbit_coupling_included": true, "bare_ionisation_energy_eV": 9.11, "bare_electron_affinity_eV": 4.48}, "film": {"formula": "SrSe", "space_group": "Fm-3m", "lattice_lengths_A": [6.251, 6.251, 6.251], "face": "(100)", "cells_in_the_ending": 1, "outer_planes_before_relaxing": "SrSe, SrSe at 3.1 Å", "on_the_relaxed_bare_face": "each element's outermost atom lies at a depth of 0.0 Å for Se and 0.1 Å for Sr", "note": "The lattice lengths are the unstrained crystal's, and the bare levels the strained film's.", "hse06_gap_eV": 2.94, "r2scan_rvv10_gap_without_spin_orbit_coupling_eV": 2.6, "spin_orbit_coupling_included": true, "bare_ionisation_energy_eV": 4.84, "bare_electron_affinity_eV": 1.9}, "fit": "5 cells of SrSe(100) on 4 of Ga₂O₃(10-11), with [031] along [10-1-2], in 93.7 Å² and 240 atoms; the film is strained by +0.9% and −4.9% in the plane and +0.8% along its normal", "values": {"valence_offset_eV": 2.48, "conduction_offset_eV": 0.78, "work_of_separation_J_per_m2": 1.37, "shortest_distance_across_A": 2.34, "interface_dipole_eV": -1.79, "alignment": "staggered (type II), with the lower conduction edge in Ga₂O₃ and the higher valence edge in SrSe"}, "standard_errors": {}, "definitions": {"valence_offset_eV": "The film's valence edge less the substrate's.", "conduction_offset_eV": "The film's conduction edge less the substrate's.", "work_of_separation_J_per_m2": "The energy to part the interface into two relaxed slabs, with the film still strained.", "shortest_distance_across_A": "The shortest distance between an atom of the substrate and one of the film.", "interface_dipole_eV": "How far joining raises the film's levels against the substrate's, from where a common vacuum level puts them."}, "search": ["the learned potential PET-MAD, with D3's dispersion, relaxed 32 placings, and has a work of separation of 1.43 J/m² for this one", "Ga₂O₃ ends, before relaxing and in one cell of its face, in O, Ga at 0.4 Å, O at 0.8 Å, Ga at 1.2 Å", "SrSe ends, before relaxing and in one cell of its face, in SrSe, SrSe at 3.1 Å"], "other_endings": [], "bonding": "shortest distance across 2.34 Å (Sr–O, the film's atom first); contacts within 1.17 times their covalent radii and 0.7 Å of both atoms' shortest: Sr–O 8.5 per nm² at 2.34–2.95 Å, Se–Ga 3.2 per nm² at 2.53–2.59 Å", "structure": {"cell_A": [[0.0, 9.399, 0.0], [-9.971, 0.0, 0.0], [0.0, 0.0, 50.4]], "symbols": "O Ga O Ga O O Ga O Ga O O Ga O Ga O O Ga O Ga O O Ga O Ga O O Ga O Ga O O Ga O Ga O O Ga O Ga O O Ga O Ga O O Ga O Ga O O Ga O Ga O O Ga O Ga O O Ga O Ga O O Ga O Ga O O Ga O Ga O O Ga O Ga O O Ga O Ga O O Ga O Ga O O Ga O Ga O O Ga O Ga O O Ga O Ga O O Ga O Ga O O Ga O Ga O O Ga O Ga O O Ga O Ga O O Ga O Ga O O Ga O Ga O O Ga O Ga O O Ga O Ga O O Ga O Ga O O Ga O Ga O O Ga O Ga O O Ga O Ga O O Ga O Ga O O Ga O Ga O O Ga O Ga O Sr Se Sr Se Sr Se Sr Se Sr Se Sr Se Sr Se Sr Se Sr Se Sr Se Sr Se Sr Se Sr Se Sr Se Sr Se Sr Se Sr Se Sr Se Sr Se Sr Se Sr Se Sr Se Sr Se Sr Se Sr Se Sr Se Sr Se Sr Se Sr Se Sr Se", "substrate_atoms": 180, "positions_from_the_learned_potential_A": [[-3.95, 4.53, 7.25], [-2.44, 3.93, 7.99], [-6.19, 2.56, 8.1], [-2.19, 0.97, 8.45], [-4.02, 0.72, 8.74], [-3.28, 3.15, 9.55], [-4.96, 2.32, 9.65], [-1.4, 0.95, 10.22], [-2.5, 4.29, 10.8], [-5.72, 3.58, 10.99], [-4.21, 1.32, 11.46], [-2.48, 0.6, 11.82], [-3.5, 3.94, 12.34], [-4.99, 2.58, 12.71], [-1.74, 1.84, 13.09], [-5.74, 4.33, 13.52], [-2.49, 3.58, 13.9], [-4.01, 2.24, 14.33], [-2.49, 0.89, 14.77], [-0.76, 0.15, 15.14], [-1.74, 2.64, 15.58], [-4.99, 1.89, 15.96], [-3.47, 0.55, 16.39], [-2.49, 3.9, 16.82], [-4.23, 3.16, 17.2], [-0.76, 0.95, 17.63], [-2.49, 0.21, 18.01], [-6.5, 3.56, 18.44], [-4.99, 2.22, 18.88], [-3.25, 1.47, 19.25], [-4.23, 3.96, 19.69], [-2.49, 3.24, 20.06], [-5.99, 1.87, 20.48], [-2.52, 0.52, 20.9], [-6.72, 4.46, 21.32], [-3.26, 2.23, 21.81], [-5.02, 1.53, 22.04], [-1.46, 0.16, 22.48], [-2.5, 3.47, 23.09], [-5.77, 2.71, 23.36], [-4.14, 0.33, 24.06], [-4.85, 4.61, 24.08], [-3.67, 3.2, 24.67], [-4.91, 1.78, 24.98], [-1.66, 1.15, 25.34], [-6.44, 9.23, 7.25], [-4.93, 8.63, 7.99], [-8.68, 7.26, 8.1], [-4.69, 5.67, 8.45], [-6.52, 5.42, 8.74], [-5.77, 7.85, 9.55], [-7.45, 7.02, 9.65], [-3.9, 5.65, 10.22], [-4.99, 8.99, 10.8], [-8.22, 8.27, 10.99], [-6.7, 6.02, 11.46], [-4.98, 5.3, 11.82], [-5.99, 8.64, 12.34], [-7.48, 7.28, 12.71], [-4.23, 6.54, 13.09], [-8.23, 9.03, 13.52], [-4.99, 8.28, 13.9], [-6.5, 6.94, 14.33], [-4.99, 5.59, 14.77], [-3.25, 4.85, 15.14], [-4.23, 7.34, 15.58], [-7.48, 6.59, 15.96], [-5.97, 5.25, 16.39], [-4.99, 8.6, 16.82], [-6.72, 7.86, 17.2], [-3.25, 5.65, 17.63], [-4.99, 4.91, 18.01], [-8.99, 8.26, 18.44], [-7.48, 6.92, 18.88], [-5.74, 6.17, 19.25], [-6.72, 8.66, 19.69], [-4.98, 7.93, 20.06], [-8.47, 6.56, 20.48], [-5.01, 5.22, 20.9], [-9.2, 9.16, 21.31], [-5.75, 6.93, 21.8], [-7.5, 6.21, 22.07], [-3.95, 4.85, 22.47], [-5.01, 8.17, 23.08], [-8.22, 7.45, 23.34], [-6.66, 5.08, 23.9], [-7.38, 9.33, 24.17], [-6.19, 7.87, 24.73], [-7.39, 6.4, 25.01], [-4.17, 5.79, 25.32], [-8.93, 4.53, 7.25], [-7.42, 3.93, 7.99], [-1.2, 2.56, 8.1], [-7.18, 0.97, 8.45], [-9.01, 0.72, 8.74], [-8.26, 3.15, 9.55], [-9.94, 2.32, 9.65], [-6.39, 0.95, 10.22], [-7.48, 4.29, 10.8], [-0.74, 3.58, 10.99], [-9.19, 1.32, 11.46], [-7.47, 0.6, 11.82], [-8.49, 3.94, 12.34], [-9.97, 2.58, 12.71], [-6.72, 1.84, 13.09], [-0.76, 4.33, 13.52], [-7.48, 3.58, 13.9], [-8.99, 2.24, 14.33], [-7.48, 0.89, 14.77], [-5.74, 0.15, 15.14], [-6.72, 2.64, 15.58], [-9.97, 1.89, 15.96], [-8.46, 0.55, 16.39], [-7.48, 3.9, 16.82], [-9.21, 3.16, 17.2], [-5.74, 0.95, 17.63], [-7.48, 0.21, 18.01], [-1.51, 3.56, 18.44], [-9.97, 2.22, 18.88], [-8.23, 1.47, 19.25], [-9.21, 3.96, 19.69], [-7.48, 3.23, 20.05], [-1.0, 1.88, 20.47], [-7.49, 0.51, 20.92], [-1.72, 4.48, 21.33], [-8.24, 2.22, 21.79], [-0.02, 1.48, 22.02], [-6.43, 0.16, 22.54], [-7.5, 3.45, 23.06], [-0.77, 2.74, 23.29], [-9.16, 0.45, 23.89], [-9.84, 4.67, 24.2], [-8.66, 3.17, 24.71], [-0.05, 1.84, 24.84], [-6.61, 1.1, 25.4], [-1.45, 9.23, 7.25], [-9.92, 8.63, 7.99], [-3.69, 7.26, 8.1], [-9.67, 5.67, 8.45], [-1.53, 5.42, 8.74], [-0.79, 7.85, 9.55], [-2.47, 7.02, 9.65], [-8.88, 5.65, 10.22], [-0.0, 8.99, 10.8], [-3.23, 8.27, 10.99], [-1.72, 6.02, 11.46], [-9.96, 5.3, 11.82], [-1.01, 8.64, 12.34], [-2.49, 7.28, 12.71], [-9.21, 6.54, 13.09], [-3.25, 9.03, 13.52], [-9.97, 8.28, 13.9], [-1.51, 6.94, 14.33], [-9.97, 5.59, 14.77], [-8.23, 4.85, 15.14], [-9.21, 7.34, 15.58], [-2.49, 6.59, 15.96], [-0.98, 5.25, 16.39], [-9.97, 8.6, 16.82], [-1.74, 7.86, 17.2], [-8.23, 5.65, 17.63], [-9.97, 4.91, 18.01], [-4.01, 8.26, 18.44], [-2.49, 6.92, 18.88], [-0.76, 6.17, 19.25], [-1.74, 8.66, 19.69], [-0.0, 7.92, 20.06], [-3.5, 6.58, 20.47], [-0.0, 5.21, 20.92], [-4.23, 9.18, 21.34], [-0.76, 6.92, 21.79], [-2.51, 6.2, 22.03], [-8.94, 4.85, 22.54], [-9.96, 8.13, 23.08], [-3.29, 7.41, 23.29], [-1.68, 5.11, 24.0], [-2.32, 9.33, 24.13], [-1.17, 7.88, 24.6], [-2.54, 6.58, 24.9], [-9.13, 5.92, 25.32], [-8.65, 9.32, 43.06], [-1.67, 0.86, 43.15], [-1.67, 0.86, 40.01], [-8.66, 9.32, 39.98], [-8.66, 9.31, 36.86], [-1.68, 0.86, 36.86], [-1.68, 0.86, 33.71], [-8.66, 9.31, 33.71], [-8.62, 9.33, 30.53], [-1.69, 0.84, 30.7], [-1.64, 0.83, 27.65], [-8.71, 9.31, 27.48], [-4.67, 1.8, 43.06], [-7.66, 2.74, 43.15], [-7.65, 2.74, 40.01], [-4.67, 1.8, 39.98], [-4.67, 1.8, 36.86], [-7.66, 2.74, 36.86], [-7.66, 2.74, 33.71], [-4.67, 1.8, 33.71], [-4.7, 1.8, 30.58], [-7.64, 2.75, 30.56], [-7.64, 2.7, 27.08], [-4.58, 1.8, 27.53], [-6.66, 5.56, 43.06], [-9.65, 6.5, 43.15], [-9.65, 6.5, 40.01], [-6.66, 5.56, 39.98], [-6.66, 5.56, 36.86], [-9.66, 6.5, 36.86], [-9.66, 6.5, 33.71], [-6.66, 5.56, 33.71], [-6.66, 5.57, 30.5], [-9.67, 6.5, 30.64], [-9.72, 6.51, 27.51], [-6.69, 5.62, 27.38], [-2.67, 7.44, 43.06], [-5.66, 8.38, 43.15], [-5.66, 8.38, 40.01], [-2.67, 7.44, 39.98], [-2.68, 7.43, 36.86], [-5.67, 8.37, 36.86], [-5.67, 8.37, 33.71], [-2.68, 7.43, 33.71], [-2.7, 7.41, 30.56], [-5.65, 8.37, 30.55], [-5.69, 8.46, 27.1], [-2.67, 7.42, 27.41], [-0.68, 3.68, 43.06], [-3.67, 4.62, 43.15], [-3.67, 4.62, 40.01], [-0.68, 3.68, 39.98], [-0.68, 3.68, 36.86], [-3.67, 4.62, 36.86], [-3.67, 4.62, 33.71], [-0.68, 3.68, 33.71], [-0.65, 3.66, 30.52], [-3.67, 4.6, 30.56], [-3.61, 4.56, 27.3], [-0.65, 3.63, 27.42]], "relaxed_positions_A": [[-3.95, 4.53, 7.25], [-2.44, 3.93, 7.99], [-6.19, 2.56, 8.1], [-2.19, 0.97, 8.45], [-4.02, 0.72, 8.74], [-3.28, 3.15, 9.55], [-4.96, 2.32, 9.65], [-1.4, 0.95, 10.22], [-2.5, 4.29, 10.8], [-5.72, 3.58, 10.99], [-4.21, 1.32, 11.46], [-2.48, 0.6, 11.82], [-3.5, 3.94, 12.34], [-4.99, 2.58, 12.71], [-1.74, 1.84, 13.09], [-5.74, 4.33, 13.52], [-2.49, 3.58, 13.9], [-4.01, 2.24, 14.33], [-2.49, 0.89, 14.77], [-0.76, 0.15, 15.14], [-1.74, 2.64, 15.58], [-4.99, 1.89, 15.96], [-3.47, 0.55, 16.39], [-2.49, 3.9, 16.82], [-4.23, 3.16, 17.2], [-0.76, 0.95, 17.63], [-2.49, 0.21, 18.01], [-6.5, 3.56, 18.44], [-4.99, 2.22, 18.88], [-3.25, 1.47, 19.25], [-4.23, 3.96, 19.69], [-2.49, 3.23, 20.08], [-5.98, 1.87, 20.48], [-2.52, 0.52, 20.91], [-6.72, 4.47, 21.3], [-3.26, 2.24, 21.8], [-5.02, 1.52, 22.06], [-1.47, 0.17, 22.47], [-2.5, 3.47, 23.11], [-5.77, 2.72, 23.35], [-4.15, 0.36, 23.99], [-4.87, 4.6, 24.06], [-3.67, 3.2, 24.66], [-4.9, 1.77, 24.99], [-1.67, 1.13, 25.32], [-6.44, 9.23, 7.25], [-4.93, 8.63, 7.99], [-8.68, 7.26, 8.1], [-4.69, 5.67, 8.45], [-6.52, 5.42, 8.74], [-5.77, 7.85, 9.55], [-7.45, 7.02, 9.65], [-3.9, 5.65, 10.22], [-4.99, 8.99, 10.8], [-8.22, 8.27, 10.99], [-6.7, 6.02, 11.46], [-4.98, 5.3, 11.82], [-5.99, 8.64, 12.34], [-7.48, 7.28, 12.71], [-4.23, 6.54, 13.09], [-8.23, 9.03, 13.52], [-4.99, 8.28, 13.9], [-6.5, 6.94, 14.33], [-4.99, 5.59, 14.77], [-3.25, 4.85, 15.14], [-4.23, 7.34, 15.58], [-7.48, 6.59, 15.96], [-5.97, 5.25, 16.39], [-4.99, 8.6, 16.82], [-6.72, 7.86, 17.2], [-3.25, 5.65, 17.63], [-4.99, 4.91, 18.01], [-8.99, 8.26, 18.44], [-7.48, 6.92, 18.88], [-5.74, 6.17, 19.25], [-6.72, 8.66, 19.69], [-4.98, 7.93, 20.08], [-8.47, 6.57, 20.48], [-5.02, 5.22, 20.9], [-9.2, 9.18, 21.29], [-5.76, 6.94, 21.78], [-7.5, 6.21, 22.09], [-3.95, 4.85, 22.46], [-5.03, 8.16, 23.1], [-8.22, 7.48, 23.31], [-6.67, 5.11, 23.84], [-7.4, 9.33, 24.17], [-6.19, 7.88, 24.72], [-7.36, 6.38, 25.03], [-4.18, 5.78, 25.29], [-8.93, 4.53, 7.25], [-7.42, 3.93, 7.99], [-1.2, 2.56, 8.1], [-7.18, 0.97, 8.45], [-9.01, 0.72, 8.74], [-8.26, 3.15, 9.55], [-9.94, 2.32, 9.65], [-6.39, 0.95, 10.22], [-7.48, 4.29, 10.8], [-0.74, 3.58, 10.99], [-9.19, 1.32, 11.46], [-7.47, 0.6, 11.82], [-8.49, 3.94, 12.34], [-9.97, 2.58, 12.71], [-6.72, 1.84, 13.09], [-0.76, 4.33, 13.52], [-7.48, 3.58, 13.9], [-8.99, 2.24, 14.33], [-7.48, 0.89, 14.77], [-5.74, 0.15, 15.14], [-6.72, 2.64, 15.58], [-9.97, 1.89, 15.96], [-8.46, 0.55, 16.39], [-7.48, 3.9, 16.82], [-9.21, 3.16, 17.2], [-5.74, 0.95, 17.63], [-7.48, 0.21, 18.01], [-1.51, 3.56, 18.44], [-9.97, 2.22, 18.88], [-8.23, 1.47, 19.25], [-9.21, 3.96, 19.69], [-7.48, 3.22, 20.07], [-1.0, 1.88, 20.47], [-7.49, 0.5, 20.93], [-1.72, 4.48, 21.32], [-8.24, 2.23, 21.77], [-0.01, 1.47, 22.05], [-6.44, 0.17, 22.54], [-7.51, 3.45, 23.07], [-0.77, 2.75, 23.29], [-9.18, 0.49, 23.86], [-9.84, 4.68, 24.2], [-8.64, 3.18, 24.69], [-0.07, 1.86, 24.87], [-6.6, 1.09, 25.38], [-1.45, 9.23, 7.25], [-9.92, 8.63, 7.99], [-3.69, 7.26, 8.1], [-9.67, 5.67, 8.45], [-1.53, 5.42, 8.74], [-0.79, 7.85, 9.55], [-2.47, 7.02, 9.65], [-8.88, 5.65, 10.22], [-0.0, 8.99, 10.8], [-3.23, 8.27, 10.99], [-1.72, 6.02, 11.46], [-9.96, 5.3, 11.82], [-1.01, 8.64, 12.34], [-2.49, 7.28, 12.71], [-9.21, 6.54, 13.09], [-3.25, 9.03, 13.52], [-9.97, 8.28, 13.9], [-1.51, 6.94, 14.33], [-9.97, 5.59, 14.77], [-8.23, 4.85, 15.14], [-9.21, 7.34, 15.58], [-2.49, 6.59, 15.96], [-0.98, 5.25, 16.39], [-9.97, 8.6, 16.82], [-1.74, 7.86, 17.2], [-8.23, 5.65, 17.63], [-9.97, 4.91, 18.01], [-4.01, 8.26, 18.44], [-2.49, 6.92, 18.88], [-0.76, 6.17, 19.25], [-1.74, 8.66, 19.69], [0.0, 7.92, 20.08], [-3.49, 6.58, 20.47], [-0.0, 5.21, 20.93], [-4.23, 9.19, 21.32], [-0.76, 6.93, 21.77], [-2.51, 6.2, 22.04], [-8.95, 4.86, 22.53], [-9.96, 8.12, 23.1], [-3.31, 7.41, 23.29], [-1.68, 5.14, 23.95], [-2.33, 9.32, 24.11], [-1.17, 7.88, 24.58], [-2.55, 6.58, 24.9], [-9.12, 5.94, 25.29], [-8.65, 9.3, 43.04], [-1.67, 0.84, 43.12], [-1.67, 0.84, 39.98], [-8.65, 9.3, 39.96], [-8.66, 9.3, 36.83], [-1.68, 0.84, 36.83], [-1.68, 0.84, 33.68], [-8.66, 9.3, 33.68], [-8.62, 9.31, 30.52], [-1.69, 0.83, 30.65], [-1.64, 0.8, 27.63], [-8.73, 9.29, 27.4], [-4.66, 1.78, 43.04], [-7.65, 2.72, 43.12], [-7.65, 2.72, 39.98], [-4.67, 1.78, 39.96], [-4.67, 1.78, 36.83], [-7.66, 2.72, 36.83], [-7.66, 2.72, 33.68], [-4.67, 1.78, 33.68], [-4.7, 1.78, 30.59], [-7.65, 2.74, 30.47], [-7.63, 2.67, 27.08], [-4.57, 1.78, 27.5], [-6.66, 5.54, 43.04], [-9.65, 6.48, 43.12], [-9.65, 6.48, 39.98], [-6.66, 5.54, 39.96], [-6.66, 5.54, 36.83], [-9.65, 6.48, 36.83], [-9.65, 6.48, 33.68], [-6.66, 5.54, 33.68], [-6.66, 5.55, 30.51], [-9.67, 6.48, 30.58], [-9.72, 6.49, 27.48], [-6.68, 5.59, 27.34], [-2.67, 7.42, 43.04], [-5.66, 8.36, 43.12], [-5.66, 8.36, 39.98], [-2.67, 7.42, 39.96], [-2.67, 7.42, 36.83], [-5.67, 8.36, 36.83], [-5.67, 8.36, 33.68], [-2.67, 7.42, 33.68], [-2.7, 7.4, 30.57], [-5.65, 8.36, 30.48], [-5.71, 8.45, 27.12], [-2.68, 7.41, 27.36], [-0.68, 3.66, 43.04], [-3.67, 4.6, 43.12], [-3.66, 4.6, 39.98], [-0.68, 3.66, 39.96], [-0.68, 3.66, 36.83], [-3.67, 4.6, 36.83], [-3.67, 4.6, 33.68], [-0.68, 3.66, 33.68], [-0.65, 3.65, 30.52], [-3.66, 4.59, 30.5], [-3.62, 4.54, 27.27], [-0.64, 3.59, 27.27]], "largest_force_eV_per_A": 0.068}, "run_times": ["structure search with the learned potential PET-MAD and D3 (240 atoms): 832 s on 16 vCPUs (AMD EPYC).", "r²SCAN+rVV10 potentials and edges of a bulk crystal in our DFT code, 2 runs (2 to 10 atoms): 5 to 7 s each on 16 vCPUs (AMD EPYC, Intel Xeon).", "HSE06 band edges of a bulk crystal in our DFT code, 2 runs (2 to 10 atoms): 6 to 7 s each on 16 vCPUs (AMD EPYC).", "r²SCAN+rVV10 relaxation of a slab in our DFT code, 3 runs (60 to 240 atoms): 55 to 1,415 s each on 16 vCPUs (Intel Xeon).", "r²SCAN+rVV10 single point of a slab in our DFT code, 3 runs (60 to 240 atoms): 27 to 332 s each on 16 vCPUs (Intel Xeon)."]}